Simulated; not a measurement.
{"material": "P4/mmm MnPt(001) on I-42m Ag₂ZnSnS₄(001)", "family": "metals on semiconductors and insulators", "design": {"substrate": "Ag2ZnSnS4", "film": "MnPt", "fit": 1}, "method": "One abrupt interface between two stoichiometric slabs in vacuum, at 0 K, with the film strained to the substrate. Indices are on the axes of each space group's standard setting. Each crystal was relaxed beforehand in r²SCAN+rVV10 in VASP. The learned potential PET-MAD ranked its faces and endings, and with D3 chose the arrangement, and but for magnetic metals and some other magnets set the film's thinning and inner displacements and each slab's far face, which DFT holds as they are. r²SCAN+rVV10 in our DFT code (PAW, 480 eV, dipole correction) relaxed up to 6 Å on each side of the interface, and the same atoms of each slab alone, for up to three pairs of endings. The values are those of the pair with the highest work of separation less the cost of its two cuts, which is the potential's less what the bare slabs gain in DFT. Band edges are those of the unstrained bulk crystals in HSE06, plus any spin–orbit shift from r²SCAN in VASP, lined up by the atoms' potentials in each slab's middle, and followed to the interface along any field there.", "check_against_measurements": {"summary": "The barriers were compared with published measurements on 249 pairs, whatever face was measured and with a pair's two barriers related by its measured gap, and were 0.45 eV off for electrons and 0.53 for holes (root mean square), with the largest misses on wide gaps. Their differences between two substrates under one metal beat predicting none, though for electrons only narrowly without the gaps of over 5 eV, but those between two metals on one substrate didn't: they were 0.44 eV off against 0.38, though 70% of those measured at 0.2 eV or more had the right sign. The works were compared with those of 62 pairs, mostly from liquid drops on ceramics or glass and then raised by 28% (the median by which the solid metals' calculated surface energies exceed their liquids' measured surface tensions), and were 0.76 J/m² too high on average, most of all on nitrides, SiC and diamond, and their differences were worse than predicting none (1.04 against 0.54 J/m²). The dipole is unchecked. Where two metals' barriers were calculated to differ by 0.65 eV or more, the measured difference was typically a third of that, so a ranking of metals is the calculation's, and may not hold in real contacts. The 25 electron barriers that were calculated at 0.6 eV or less, with 1.5 eV or more for holes, were 0.5 eV too low on average. About a fifth of the library was added after this comparison: most of its magnets, ordered alloys and semimetals, every crystal of over 24 atoms, and those with Pr, Nd or a noble gas. Eleven electron barriers with those metals, seven of them Cr's, were then 0.77 eV off, or 0.43 without Cr on BN, which was 2.2 eV too low. Three more were stopped unfinished.", "properties": {"electron barrier": {"bar": "missed, with an error in a change of substrate of 0.63 eV, against a bar of 0.40 and 1.31 for predicting no change", "least_change_taken_as_resolved": "0.65 eV"}, "hole barrier": {"bar": "missed, with an error in a change of substrate of 0.80 eV, against a bar of 0.40 and 1.71 for predicting no change", "least_change_taken_as_resolved": "0.8 eV"}}, "failed": {"a barrier's change between two metals on one substrate": "an error of 0.44 eV, against a bar of 0.40 and 0.38 for predicting no change", "work of separation": "an error in a change of 1.04 J/m², against a bar of 0.45 and 0.54 for predicting no change"}}, "warnings": ["r²SCAN often makes a magnetic metal's moments too large, as it may MnPt's.", "Nothing tests how far the two crystals would react in time, or whether this interface could be grown. Other faces, endings or oxygen contents can give very different values."], "caution": "Some of these results are doubtful; see the notes after them.", "substrate": {"formula": "Ag2ZnSnS4", "space_group": "I-42m", "lattice_lengths_A": [5.451, 5.451, 12.152], "face": "(001)", "cells_in_the_ending": 1, "outer_planes_before_relaxing": "Ag, S₂ at 1.6 Å (the cut goes through a plane of Ag₂, and leaves it partly filled, with Ag)", "on_the_relaxed_bare_face": "each element's outermost atom lies at a depth of 0.0 Å for Ag, 0.4 Å for S, 1.8 Å for Zn and 1.9 Å for Sn", "hse06_gap_eV": 1.32, "r2scan_rvv10_gap_without_spin_orbit_coupling_eV": 0.64, "spin_orbit_coupling_included": true, "bare_ionisation_energy_eV": 5.62, "bare_electron_affinity_eV": 4.3}, "film": {"formula": "MnPt", "space_group": "P4/mmm", "lattice_lengths_A": [2.826, 2.826, 3.649], "face": "(001)", "cells_in_the_ending": 1, "outer_planes_before_relaxing": "Mn₂, Pt₂ at 1.8 Å", "on_the_relaxed_bare_face": "each element's outermost atom lies at a depth of 0.0 Å for Mn and 1.9 Å for Pt", "note": "The lattice lengths are the unstrained crystal's, and the bare levels the strained film's.", "bare_work_function_eV": 4.75}, "fit": "2 cells of MnPt(001) on 1 of Ag₂ZnSnS₄(001), with [100] along [100], in 29.7 Å² and 64 atoms; the film is strained by −3.5% and −3.5% in the plane and +3.9% along its normal", "values": {"electron_barrier_eV": -0.25, "hole_barrier_eV": 1.58, "work_of_separation_J_per_m2": 2.06, "shortest_distance_across_A": 2.47, "interface_dipole_eV": 0.7}, "standard_errors": {"electron_barrier_eV": 0.25, "hole_barrier_eV": 0.25, "interface_dipole_eV": 0.25}, "definitions": {"electron_barrier_eV": "The substrate's conduction edge less the Fermi level.", "hole_barrier_eV": "The Fermi level less the substrate's valence edge.", "work_of_separation_J_per_m2": "The energy to part the interface into two relaxed slabs, with the film still strained.", "shortest_distance_across_A": "The shortest distance between an atom of the substrate and one of the film.", "interface_dipole_eV": "How far joining raises the film's levels against the substrate's, from where a common vacuum level puts them.", "standard_errors": "Rough allowances for tied endings, a field in a slab, charge in r²SCAN's bands or a semimetal's gap on the k-mesh. They aren't statistical, and leave out the method's own error."}, "search": ["the learned potential PET-MAD, with D3's dispersion, relaxed 32 placings of 2 pairs of endings, and has a work of separation of 4.01 J/m² for this one", "Ag₂ZnSnS₄ ends, before relaxing and in one cell of its face, in Ag, S₂ at 1.6 Å (the cut goes through a plane of Ag₂, and leaves it partly filled, with Ag)", "MnPt ends, before relaxing and in one cell of its face, in Mn₂, Pt₂ at 1.8 Å", "the potential has no spin, and was given V in place of Mn", "in the search, magnetic MnPt kept its bulk's structure throughout"], "other_endings": [], "bonding": "shortest distance across 2.47 Å (Mn–S, the film's atom first); contacts within 1.17 times their covalent radii and 0.7 Å of both atoms' shortest: Mn–S 26.9 per nm² at 2.47–2.64 Å, Mn–Ag 13.5 per nm² at 2.97–3.04 Å", "magnetism": ["bulk MnPt is antiferromagnetic, with 4.0 µB on Mn, which came lowest from 6 collinear starts in VASP's r²SCAN before it was relaxed, by 72 meV for each magnetic atom; longer and non-collinear orders weren't tried, and the real crystal's may differ", "in our DFT code's spheres, which differ from VASP's, its magnetic atoms nearest the interface have 3.9 µB on Mn, against 4.2 µB on Mn at the bare face; inside the slab they have 3.9 µB on Mn", "MnPt's cells are counted as magnetic ones, and its slab's moments needn't cancel", "with spins started as in the bulk, the joined cell has 0.0 µB, and its parts 0.0"], "moments_of_the_structures_atoms_bohr_magnetons": [-0.0, -0.0, -0.0, -0.0, -0.0, -0.0, -0.0, -0.0, -0.0, -0.0, -0.0, -0.0, -0.0, -0.0, -0.0, 0.0, 0.0, -0.0, -0.0, 0.0, -0.0, -0.0, 0.0, 0.0, 0.0, -0.0, 0.0, -0.0, 0.0, 0.0, 0.0, 0.0, -0.0, -0.0, 3.96, -3.96, -0.0, -0.0, 3.94, -3.94, -0.0, 0.0, 3.9, -3.9, -0.0, -0.0, 3.9, -3.87, -0.0, -0.0, 3.96, -3.96, -0.0, -0.0, 3.94, -3.94, -0.0, -0.0, 3.9, -3.9, -0.0, -0.0, 3.91, -3.94], "structure": {"cell_A": [[5.451, 0.0, 0.0], [0.0, 5.451, 0.0], [0.0, 0.0, 50.4]], "symbols": "Ag S S Zn Sn S S Ag Ag S S Zn Sn S S Ag Ag S S Zn Sn S S Ag Ag S S Zn Sn S S Ag Pt Pt Mn Mn Pt Pt Mn Mn Pt Pt Mn Mn Pt Pt Mn Mn Pt Pt Mn Mn Pt Pt Mn Mn Pt Pt Mn Mn Pt Pt Mn Mn", "substrate_atoms": 32, "positions_from_the_learned_potential_A": [[2.72, 0.0, 6.76], [1.13, 1.62, 7.17], [4.31, 3.84, 7.16], [2.72, 2.73, 8.56], [5.45, 0.0, 8.61], [4.03, 1.4, 10.0], [1.42, 4.07, 10.0], [0.0, 2.73, 11.65], [2.73, 0.0, 11.65], [4.12, 4.12, 13.28], [1.33, 1.33, 13.28], [0.0, 0.0, 14.68], [2.73, 2.73, 14.68], [1.33, 4.12, 16.08], [4.12, 1.33, 16.08], [2.73, 0.0, 17.72], [0.0, 2.73, 17.72], [1.4, 1.4, 19.36], [4.05, 4.05, 19.36], [2.73, 2.73, 20.76], [0.0, 0.0, 20.76], [4.05, 1.4, 22.16], [1.4, 4.05, 22.16], [0.0, 2.73, 23.8], [2.73, 0.0, 23.8], [3.91, 3.93, 25.47], [1.23, 1.33, 25.64], [0.16, 4.94, 26.55], [3.64, 1.57, 26.3], [3.21, 2.16, 28.93], [0.49, 4.85, 28.87], [0.58, 2.17, 28.16], [0.5, 4.87, 43.64], [3.23, 4.87, 43.64], [1.86, 0.78, 41.75], [1.86, 3.5, 41.75], [0.5, 4.87, 39.85], [3.23, 4.87, 39.85], [1.86, 0.78, 37.96], [1.86, 3.5, 37.96], [0.5, 4.87, 36.06], [3.23, 4.87, 36.06], [1.86, 0.78, 34.16], [1.86, 3.5, 34.16], [0.5, 4.87, 32.27], [3.23, 4.87, 32.27], [1.86, 0.78, 30.37], [1.86, 3.5, 30.37], [3.23, 2.14, 43.64], [0.5, 2.14, 43.64], [4.59, 3.5, 41.75], [4.59, 0.78, 41.75], [3.23, 2.14, 39.85], [0.5, 2.14, 39.85], [4.59, 3.5, 37.96], [4.59, 0.78, 37.96], [3.23, 2.14, 36.06], [0.5, 2.14, 36.06], [4.59, 3.5, 34.16], [4.59, 0.78, 34.16], [3.23, 2.14, 32.27], [0.5, 2.14, 32.27], [4.59, 3.5, 30.37], [4.59, 0.78, 30.37]], "relaxed_positions_A": [[2.72, 0.0, 6.76], [1.13, 1.62, 7.17], [4.31, 3.84, 7.16], [2.72, 2.73, 8.56], [5.45, 0.0, 8.61], [4.03, 1.4, 10.0], [1.42, 4.07, 10.0], [0.0, 2.73, 11.65], [2.73, 0.0, 11.65], [4.12, 4.12, 13.28], [1.33, 1.33, 13.28], [0.0, 0.0, 14.68], [2.73, 2.73, 14.68], [1.33, 4.12, 16.08], [4.12, 1.33, 16.08], [2.73, 0.0, 17.72], [0.0, 2.73, 17.72], [1.4, 1.4, 19.36], [4.05, 4.05, 19.36], [2.73, 2.73, 20.76], [0.0, 0.0, 20.76], [4.05, 1.4, 22.16], [1.4, 4.05, 22.16], [0.0, 2.73, 23.8], [2.73, 0.0, 23.8], [4.07, 4.03, 25.47], [1.4, 1.37, 25.52], [0.08, 5.31, 26.68], [3.61, 1.84, 26.59], [3.11, 2.49, 29.12], [0.43, 5.12, 28.97], [0.53, 2.45, 28.4], [0.46, 5.19, 43.94], [3.19, 5.19, 43.94], [1.82, 1.1, 42.04], [1.82, 3.83, 42.04], [0.46, 5.19, 40.14], [3.19, 5.19, 40.14], [1.82, 1.1, 38.25], [1.82, 3.83, 38.25], [0.46, 5.19, 36.35], [3.19, 5.19, 36.35], [1.82, 1.1, 34.47], [1.82, 3.84, 34.47], [0.46, 5.2, 32.59], [3.19, 5.2, 32.52], [1.81, 1.1, 30.71], [1.81, 3.84, 30.72], [3.19, 2.47, 43.94], [0.46, 2.47, 43.94], [4.55, 3.83, 42.04], [4.55, 1.1, 42.04], [3.19, 2.47, 40.14], [0.46, 2.47, 40.14], [4.55, 3.83, 38.25], [4.55, 1.1, 38.25], [3.19, 2.47, 36.35], [0.46, 2.47, 36.35], [4.55, 3.84, 34.47], [4.55, 1.1, 34.48], [3.18, 2.47, 32.62], [0.45, 2.47, 32.54], [4.54, 3.83, 30.69], [4.54, 1.11, 30.68]], "largest_force_eV_per_A": 0.076}, "notes_on_the_results": {"known_limit": "Against measurements of liquid metals on crystals with a gap, this method's works of separation did worse than predicting no change. They are those of ideal, clean faces, and can be many times the measured ones, above all on diamond, SiC and nitrides. Our DFT code often warns that a k-mesh, which is shifted off Γ, lacks the crystal's symmetry. For 107 bulk crystals with that warning, the HSE06 gaps were within 0.1 eV of VASP's. Its effect on the slabs is untested. ", "warnings": ["Ag₂ZnSnS₄'s bare levels, and so the dipole, are those of its partly filled plane, and may be far from a real surface's. So may the line-up, where the crystals hardly bond.", "The Fermi level has reached r²SCAN's own conduction band, whose carriers hold it back, so the barriers are less sure. The edges are read just behind the relaxed atoms.", "A negative barrier's size isn't reliable, since the edges were corrected after the charge had settled, and the k-mesh misses the band's extremum. It means that there is little or no barrier, and that the other is about the gap.", "The joined cell has rearranged, moving an atom of S in Ag₂ZnSnS₄ by 2.6 Å, and another search could end elsewhere."]}, "run_times": ["structure search with the learned potential PET-MAD and D3 (64 atoms): 170 s on 16 vCPUs (AMD EPYC).", "r²SCAN+rVV10 potentials and edges of a bulk crystal in our DFT code (8 atoms): 5 s on 16 vCPUs (AMD EPYC).", "HSE06 band edges of a bulk crystal in our DFT code (8 atoms): 12 s on 16 vCPUs (AMD EPYC).", "r²SCAN+rVV10 relaxation of a slab in our DFT code, 3 runs (32 to 64 atoms): 19 to 1,512 s each on 16 vCPUs (AMD EPYC, Intel Xeon).", "r²SCAN+rVV10 single point of a slab in our DFT code, 3 runs (32 to 64 atoms): 56 to 423 s each on 16 vCPUs (AMD EPYC, Intel Xeon)."]}